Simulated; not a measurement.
{"film": "amorphous InGaZnO₄ (cooled at 270 K/ps)", "defect": "one H in an oxygen vacancy", "series": "Single H atoms in oxygen vacancies in amorphous InGaZnO₄ (cooled at 270 K/ps), from site to site", "method": "Plane-wave PAW DFT in our DFT code, at the one k-point (¼, ¼, ¼) and at the film's own fixed lattice. r²SCAN found the structures, with the middle of a smooth cutoff at 330 eV in the searches and then at 540 eV. HSE06, DD-PBE0 and HISS are single points at those structures, at 510 eV. DD-PBE0 has 1/ε∞ = 0.279 of exact exchange, by the film's calculated ε∞, and HISS is a double range-separated hybrid. An even number of electrons was relaxed without spin, and then tested for a lower magnetic state in r²SCAN, but in the hybrids only at saddles with a narrow gap. \"HSE06, relaxed\" is no single point, but has each structure converged again in HSE06. At each charge DFT relaxed starting structures about the site, and for a full shell that stayed there a learned potential proposed more. The lowest form at the site was taken, which needn't be the lowest in the cell. Where hops were searched, it then settled, step by step, into any lower minimum that it reaches with its electrons kept, either over less than 0.2 eV or, if that minimum is no hop away, by a way no higher than its lowest hop. Values are for the settled form unless they say otherwise. Only forms with the H on metal were searched, and a hydroxyl beside trapped electrons may lie lower. Further electrons count as the defect's if a metal within 4.2 Å of the H has a good share of them, so their trap may be a new bond beside it. Some starts at −1 moved metals or an O by 1 to 3 Å to make room for one, and how fast such a form arises is unknown. The learned potential followed up only the first round of those starts, and only where that gave a new or lower form. A hop moves an O or H by over 1.5 Å to another site, or changes what an H is bonded to. It keeps any trapped electrons at every minimum and saddle on its way, and in r²SCAN has a barrier back of at least 0.15 eV. Its barrier is r²SCAN's highest saddle over the start, with no zero-point energy or correction for images. Where it has several, those within 0.1 eV of that one were tested too, and some lower ones, as where its prefactor is large. Its rate adds the waiting time over any of them that lengthens the wait by a quarter or more in some method. An untested one may still be the slowest. A rate is along that one way, and counts no time in any minimum but the start. A hop's end may fall further. A single hop may be undone, so these aren't the activation energies of diffusion. Climbing-image nudged elastic bands (NEBs) ran towards the likeliest neighbouring minima. A saddle was sought at each hump, and any that converged was relaxed down both sides, until saddles, or NEBs with no hump, joined the two ends, or a few rounds had run. The lowest hops found are given, with each sort of end in turn. Rates are from harmonic transition-state theory with quantum modes and no thermal expansion, times Skodje and Truhlar's tunnelling factor for a parabolic barrier. A prefactor is one saddle's rate divided by exp(−barrier/kT), so it includes the zero-point energy, which the barrier leaves out. Every method's rate has r²SCAN's prefactor, in which any other mode within 15 cm⁻¹ of zero counts as 15. The modes are the whole cell's, at the lower cutoff. Structures and charges are r²SCAN's. In, Ga and Zn count as bonded to O within 2.65, 2.35 and 2.5 Å, and to H within 2.45, 2.2 and 2.25. A bond to O is broken or made if it passes that by 0.15 Å on both sides. Coordinates are in Å from the O, the vacant site, the H or the middle of two H.", "film's_making": "The film is modelled by 8 cubic, periodic and stoichiometric cells of 168 atoms, with no surface and no hydrogen of their own. A learned potential cooled each from a melt, at 270 K/ps from 1,900 to 700 K, at no pressure. r²SCAN relaxed the cells to zero pressure, though a cube keeps a shear stress of about 1 GPa, and aged them: it put a vacancy (neutral, and +2) or a proton at each O, or a hydride beside each metal atom, relaxed, undid that and relaxed again, and kept any form that was over 0.04 eV lower with no O–O or metal–metal bond. A wider search can still find lower ones. A sputtered or ALD film isn't made so, and its structure may differ.", "known_errors": "At 34 sites r²SCAN's search was repeated with twice the effort and another seed. Of their 50 lowest barriers, 37 stayed within 0.05 eV. The rest moved by a median of 24%, and three several-fold, mostly as the defect began in another form. At the full cutoff and with opposite finite differences, 12 hops' r²SCAN prefactors moved by 0.08 of a decade (root mean square; 20%), but the harmonic approximation itself wasn't tested. Converged again in cells eight times as large, in r²SCAN at the lower cutoff, 61 barriers moved by 0.10 eV (root mean square; 12% of their mean), and most where the defect rearranges the film widely. Nine more had saddles whose filled level lay over r²SCAN's conduction edge or within 0.3 eV of it, and at least four of those ionised. Even with their electrons kept at the defect, the nine fell by 25% on average (17% in HSE06 at those structures), and two by over 75%. At the same structures, 31 r²SCAN barriers differed in VASP by 0.05 eV (root mean square; 6%). Against the RPA at the same structures, 36 barriers of defects with H were on average 12% lower in r²SCAN, and 7 to 8% in HSE06 and DD-PBE0, while HISS's scattered by 12%. For 24 of bare vacancies, the root mean square difference was 5% in HSE06 and DD-PBE0, 10% in r²SCAN and 14% in HISS.", "lab_check": "We found no measured barrier or rate that is known to be this defect's, so these values are unchecked. Models of films' anneals and transistors' drift that were built on like calculations have missed their tests against measurements.", "cell": {"atoms": "In24 Ga24 Zn24 O96", "side_Å": 13.06, "film's_density_g/cm³": 5.75}, "site": "cell 1, site 118 (In2GaZn), an O that was chosen at random, apart from its cell's others", "charges": [{"charge": "+1", "start": {"vacant_O_site_in_the_perfect_film": {"its_metals_(and_how_many_O_each_has)": "Ga at 1.83 Å (4 O), Zn at 2.02 Å (4 O), In at 2.14 Å (5 O), In at 2.21 Å (6 O)", "Bader_charge_e": -1.29, "electron's_potential_energy_over_the_mean_at_O_eV": -0.36}, "hydrogen_is": "H on metal", "hydrogen": [{"nearest_O_Å": 2.644, "its_metals": "Ga at 1.63 Å (3 O), In at 2.29 Å (4 O), In at 2.34 Å (5 O)", "Bader_charge_e": -0.48}]}, "search": "36 relaxations at neighbouring places, 27 NEBs and 28 saddles", "hops": [{"hop": "from H on metal to a hydroxyl", "saddles_on_the_way": 1, "H_moves_Å": [1.69], "film's_change": {"furthest_move": "Zn by 1.03 Å", "move_over_0.5_Å": "1 Zn", "bonds_made": "2 Zn–O"}, "saddle": {"its_unstable_mode_moves_most": "H", "hydrogen": [{"nearest_O_Å": 1.415, "next_O_Å": 2.72, "between_those_O_Å": 3.21, "nearest_O's_metals": "Ga at 1.90 Å (4 O), Zn at 2.04 Å (5 O), In at 2.26 Å (6 O)", "its_metals": "Ga at 1.75 Å (3 O)", "Bader_charge_e": 0.04}], "atoms_within_3.5_Å_of_the_moving_H_xyz": "H 0.00 0.00 0.00; O 1.14 -0.06 -0.83; Ga -1.68 0.26 -0.40; Zn 2.44 -0.53 0.68; Ga 1.45 1.70 -1.46; O -1.75 -1.04 -1.80; In 0.33 -1.66 -2.21; In -0.90 -2.29 1.43; O -1.58 1.54 -1.81; O 1.28 -1.88 1.75; O -0.09 -2.85 -0.49; O 2.29 1.42 1.38; In -1.35 0.85 2.65; O -1.67 2.49 1.36; O 0.50 3.16 -0.87; O -3.43 0.44 0.15", "imaginary_wavenumber_cm⁻¹": 1222}, "end": {"hydrogen_is": "a hydroxyl", "hydrogen": [{"nearest_O_Å": 0.987, "next_O_Å": 2.76, "between_those_O_Å": 2.86, "nearest_O's_metals": "Ga at 1.95 Å (4 O), Zn at 2.18 Å (5 O), In at 2.37 Å (6 O)", "Bader_charge_e": 0.53}], "trapped_electrons": {"of_the_highest_filled_level": "Ga with 3 O has 18% (and gains 0.77 e), In with 4 O has 9% (and gains 0.30 e)", "closest_of_those_metals": "Ga–In at 2.88 Å, against 3.31 in the perfect film"}}, "end_over_the_start_eV": {"r²SCAN": 0.43, "HSE06": 0.41, "DD-PBE0": 0.45, "HISS": 0.67, "HSE06, relaxed": 0.42}, "barrier_eV": {"r²SCAN": 1.09, "HSE06": 1.2, "DD-PBE0": 1.26, "HISS": 1.52, "HSE06, relaxed": 1.2}, "barrier's_range_across_methods": {"eV": 0.43, "percent_of_their_mean": 34}, "zero-point_change_eV": -0.1, "rates": {"100 °C": {"prefactor_THz": 750.0, "log10_of_the_rate_per_second": {"r²SCAN": 0.2, "HSE06": -1.3, "DD-PBE0": -2.1, "HISS": -5.6, "HSE06, relaxed": -1.3}, "range_in_decades": 5.8, "H's_rate_over_D's": 3.4}, "250 °C": {"prefactor_THz": 240.0, "log10_of_the_rate_per_second": {"r²SCAN": 3.9, "HSE06": 2.8, "DD-PBE0": 2.3, "HISS": -0.2, "HSE06, relaxed": 2.8}, "range_in_decades": 4.1, "H's_rate_over_D's": 2.1}, "400 °C": {"prefactor_THz": 150.0, "log10_of_the_rate_per_second": {"r²SCAN": 6.0, "HSE06": 5.2, "DD-PBE0": 4.8, "HISS": 2.8, "HSE06, relaxed": 5.2}, "range_in_decades": 3.2, "H's_rate_over_D's": 1.8}}}, {"hop": "from H on metal to a hydroxyl", "saddles_on_the_way": 1, "H_moves_Å": [2.78], "film's_change": {"furthest_move": "O by 0.45 Å"}, "saddle": {"its_unstable_mode_moves_most": "H", "hydrogen": [{"nearest_O_Å": 1.438, "next_O_Å": 2.62, "between_those_O_Å": 2.99, "nearest_O's_metals": "In at 2.17 Å (5 O), In at 2.21 Å (5 O), In at 2.33 Å (6 O)", "its_metals": "Ga at 1.75 Å (3 O), In at 2.25 Å (5 O)", "Bader_charge_e": -0.07}], "atoms_within_3.5_Å_of_the_moving_H_xyz": "H 0.00 0.00 0.00; O -0.61 1.11 0.68; Ga -0.59 -0.97 -1.33; In -0.55 -0.50 2.13; O -2.37 -0.83 -0.76; Zn 2.24 -1.39 0.06; O -0.55 0.28 -2.76; O 1.46 1.85 -1.69; In -2.77 0.93 0.29; O 2.02 -1.30 -1.85; Ga -0.23 2.02 -2.40; O 1.39 -0.41 2.87; O 3.20 0.19 0.61; Ga 2.40 0.42 -2.41; O -1.10 -2.51 2.13", "imaginary_wavenumber_cm⁻¹": 1284}, "end": {"hydrogen_is": "a hydroxyl", "hydrogen": [{"nearest_O_Å": 0.98, "next_O_Å": 1.91, "between_those_O_Å": 2.84, "nearest_O's_metals": "In at 2.21 Å (6 O), In at 2.37 Å (4 O), In at 2.46 Å (5 O)", "Bader_charge_e": 0.59}], "trapped_electrons": {"of_the_highest_filled_level": "Ga with 3 O has 17% (and gains 0.61 e), In with 4 O has 14% (and gains 0.49 e)", "closest_of_those_metals": "Ga–In at 2.87 Å, against 3.31 in the perfect film"}}, "end_over_the_start_eV": {"r²SCAN": -0.22, "HSE06": -0.35, "DD-PBE0": -0.34, "HISS": -0.28, "HSE06, relaxed": -0.35}, "barrier_eV": {"r²SCAN": 1.22, "HSE06": 1.28, "DD-PBE0": 1.33, "HISS": 1.54, "HSE06, relaxed": 1.27}, "barrier's_range_across_methods": {"eV": 0.31, "percent_of_their_mean": 24}, "zero-point_change_eV": -0.08, "rates": {"100 °C": {"prefactor_THz": 1100.0, "log10_of_the_rate_per_second": {"r²SCAN": -1.5, "HSE06": -2.2, "DD-PBE0": -2.9, "HISS": -5.7, "HSE06, relaxed": -2.0}, "range_in_decades": 4.2, "H's_rate_over_D's": 4.0}, "250 °C": {"prefactor_THz": 340.0, "log10_of_the_rate_per_second": {"r²SCAN": 2.7, "HSE06": 2.2, "DD-PBE0": 1.7, "HISS": -0.3, "HSE06, relaxed": 2.3}, "range_in_decades": 3.0, "H's_rate_over_D's": 2.2}, "400 °C": {"prefactor_THz": 220.0, "log10_of_the_rate_per_second": {"r²SCAN": 5.2, "HSE06": 4.8, "DD-PBE0": 4.4, "HISS": 2.8, "HSE06, relaxed": 4.9}, "range_in_decades": 2.4, "H's_rate_over_D's": 1.8}}}, {"hop": "H moves among the metals", "saddles_on_the_way": 1, "H_moves_Å": [3.99], "film's_change": {"furthest_move": "O by 2.81 Å", "move_over_0.5_Å": "2 O, 1 Zn and 1 Ga", "bonds_broken": "2 In–O and 1 Zn–O", "bonds_made": "4 In–O, 1 Ga–O and 2 Zn–O"}, "saddle": {"its_unstable_mode_moves_most": "O", "hydrogen": [{"nearest_O_Å": 2.258, "its_metals": "Ga at 1.53 Å (3 O), Ga at 2.09 Å (4 O)", "Bader_charge_e": -0.38}], "moving_O's_metals": "Ga at 1.80 Å (3 O), In at 2.11 Å (5 O), In at 2.39 Å (6 O)", "atoms_within_3.5_Å_of_the_moving_O_xyz": "O 0.00 0.00 0.00; Ga 0.82 0.51 -1.52; In 0.69 0.85 1.80; In 1.06 -2.09 0.47; O 0.31 -1.24 2.25; In -1.32 2.37 0.05; H 2.25 0.97 -1.21; O 0.65 2.73 0.57; O -0.75 -2.73 -0.49; O -0.19 1.96 -2.12; O 0.52 -0.71 -2.90; O -1.90 1.58 1.92; O -3.31 -0.70 0.79", "imaginary_wavenumber_cm⁻¹": 107}, "end": {"hydrogen_is": "H on metal", "hydrogen": [{"nearest_O_Å": 2.436, "its_metals": "Ga at 1.72 Å (4 O), In at 2.34 Å (5 O)", "Bader_charge_e": -0.51}]}, "end_over_the_start_eV": {"r²SCAN": -0.17, "HSE06": -0.17, "DD-PBE0": -0.18, "HISS": -0.14, "HSE06, relaxed": -0.17}, "barrier_eV": {"r²SCAN": 1.38, "HSE06": 1.41, "DD-PBE0": 1.42, "HISS": 1.52, "HSE06, relaxed": 1.41}, "barrier's_range_across_methods": {"eV": 0.15, "percent_of_their_mean": 10}, "zero-point_change_eV": -0.03, "rates": {"100 °C": {"prefactor_THz": 14.0, "log10_of_the_rate_per_second": {"r²SCAN": -5.5, "HSE06": -5.9, "DD-PBE0": -6.1, "HISS": -7.4, "HSE06, relaxed": -5.9}, "range_in_decades": 2.0, "H's_rate_over_D's": 0.9}, "250 °C": {"prefactor_THz": 14.0, "log10_of_the_rate_per_second": {"r²SCAN": -0.1, "HSE06": -0.4, "DD-PBE0": -0.5, "HISS": -1.5, "HSE06, relaxed": -0.4}, "range_in_decades": 1.4, "H's_rate_over_D's": 0.9}, "400 °C": {"prefactor_THz": 15.0, "log10_of_the_rate_per_second": {"r²SCAN": 2.9, "HSE06": 2.6, "DD-PBE0": 2.5, "HISS": 1.8, "HSE06, relaxed": 2.6}, "range_in_decades": 1.1, "H's_rate_over_D's": 0.9}}}]}], "note_on_the_runs": "A run of rough relaxations has up to four, with the time of all and the steps of the longest.", "run_times": ["rough r²SCAN relaxations of a search, in our DFT code, 9 runs (168 atoms): 335 to 688 s each on 8 vCPUs (AMD EPYC).", "rough r²SCAN bands, with their saddles and descents, in our DFT code, 27 runs (168 atoms): 137 to 2,120 s each on 8 vCPUs (AMD EPYC).", "r²SCAN saddle search and single point, in our DFT code, 3 runs (168 atoms): 286 to 312 s each on 8 vCPUs (AMD EPYC).", "single points in HSE06, DD-PBE0, HISS, with the search for lower states, in our DFT code, 5 runs (168 atoms): 40 to 44 s each on one H200.", "HSE06 saddle search and single point, in our DFT code, 3 runs (168 atoms): 29 to 33 s each on one H200.", "r²SCAN relaxation and single point, in our DFT code, 3 runs (168 atoms): 216 to 254 s each on 8 vCPUs (AMD EPYC).", "HSE06 relaxation and single point, in our DFT code, 3 runs (168 atoms): 26 to 27 s each on one H200.", "the whole cell's rough r²SCAN force constants, by finite differences, in our DFT code, 4 runs (168 atoms): 168 to 203 s each on one H200.", "single points in HSE06, DD-PBE0, HISS, with the search for lower states, in our DFT code (168 atoms): 55 s on one H100."]}